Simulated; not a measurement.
{"reaction": "Mo(CH2CHCH2)Cp(CO)2 + N2H4 → Mo(CH2CHCH2)(NH2NH)(CO)2 + CpH", "what": "Protolysis in the gas: the NH2NH of N2H4 takes the place of Cp on Mo, and that leaves with its H.", "abbreviations": {"CpH": "cyclopentadiene, C5H6", "Cp": "cyclopentadienyl, C5H5", "CH2CHCH2": "allyl"}, "about": "One reaction of two uncharged molecules in the gas. The first is a precursor for atomic layer or chemical vapour deposition, a fragment of one or the product of its earlier exchanges, and the other a co-reactant, etchant, by-product or radical that it may meet. Such reactions run where doses overlap, and are only analogues of those on a surface. The reaction was listed by rule, so the same pair may react faster in another way, and its molecules may never have been made. Each is taken as a monomer, though some, such as BH3 and many of Al's, dimerise. Formulas show which atoms are joined, and no multiple bonds.", "method": {"program": "PySCF 2.15.1, in Gaussian basis sets with density fitting. Elements beyond Kr have scalar-relativistic core potentials, and lighter ones no relativity.", "search": "The learned potential OrbMol-v2 searched each molecule's shapes, conformers and spins. It sought the path from random guesses with the bonds half made, and by drawing the free molecules together, and followed each saddle down on both sides. Isomers of one complex are taken to interconvert freely.", "structures": "The lowest few forms of each molecule and the lowest path's saddles were relaxed in ωB97X-D3(BJ), in def2-TZVP with def2-SVP on C and H. So were that path's intermediates, and the reactants' complex and the deepest one where the potential binds them by over 34 kJ/mol, in one whole spin. That functional also gave the harmonic vibrations (by finite differences), the dipoles, the Mayer bond orders and the Hirshfeld charges, whose free atoms are spherical, spin-restricted Hartree–Fock ones.", "energies": "Single points on those structures in def2-TZVPD, with no counterpoise correction. ωB97M-V is the main method, and each molecule has the spin that is lowest in it. Open shells are unrestricted, and so is a singlet saddle, pair's complex or molecule with a partly filled d shell, where ωB97X-D3(BJ) finds that lower. Those states were tested for stability only in that functional, from which the others start. The d⁰ molecules of Cr, Ru and Os were tested too, unless a doubt says otherwise, but are taken as open shells only where all four functionals prefer that by 8 kJ/mol or more, since exact exchange favours it. Other singlet molecules are restricted and untested. r²SCAN has no exact exchange, and usually puts barriers too low. Spin–orbit coupling is left out, but for the levels of free O, OH and halogen atoms, which are from separate first-order PBE0 runs in our DFT code.", "thermal_terms": "Ideal gases at 1 bar, of rigid rotors with unscaled harmonic vibrations, each in one conformer. The entropy of modes under about 100 cm⁻¹ is damped by Grimme's formula. All the methods share these terms.", "rates": "Transition-state theory from the free reactants over each saddle, with Eckart's tunnelling. That is in series with their meeting, as hard spheres 5 Å across, and with the products' parting, by detailed balance with such a meeting (or for a single product, with its falling apart at kT/h). They're forward rates, in the limit of high pressure, with any complex in a steady state. An error of 10 kJ/mol changes one eightfold at 300 °C. The shared entropies' error can be tenfold too, and isn't in the spread."}, "known_errors": ["Against measurements on small molecules, ωB97M-V missed three of our five marks. Its reaction enthalpies are off by 7 kJ/mol on average (8%) in 27 cases with no transition metal, which passed, and by 20 (24%) in 14 with one, which missed. Its 16 rates of abstraction are off threefold on average, which passed. Its 12 other rates are off twentyfold, and their changes between like cases by 106%, which missed. The worst are its only two of transition metals: Ti(NMe2)4 with NH3 is ten million times too slow, for no known reason, and Fe(CO)4 with H2, which changes spin, 20,000 times too fast. Its 20 activation energies are off by 7 kJ/mol (42%), which missed. In that order CCSD(T), which lacks that Ti case, is off by 6%, 16%, elevenfold, eightfold and 21%. Four more cases have no calculated rate. Nearly all the rates are of silanes and germanes, and none is of Mo, W, Ru, Rh or Ir, nor of an exchange between centres, a silylation, an addition to an oxo or a transfer of O.", "In 47 random cases with a rate, most of them small, a separate search from other random starts gave one over ten times higher in 1 (2%), by 300,000 times, and over ten times lower in 2.", "DFT refines only the potential's lowest saddle for a stage, unless that fails. "], "molecules": {"Mo(CH2CHCH2)Cp(CO)2": {"spin": "singlet", "reacting_bonds": ["Mo–C 2.29 Å, order 0.44; summed over that group's 5 donor atoms, 1.94"], "charges_e": ["Mo +0.38"], "dipole_D": 3.95, "symmetry_number": 1}, "N2H4": {"spin": "singlet", "reacting_bonds": ["H–N 1.02 Å, order 0.99"], "dipole_D": 2.04, "symmetry_number": 2}, "Mo(CH2CHCH2)(NH2NH)(CO)2": {"spin": "singlet", "reacting_bonds": ["Mo–N 1.97 Å, order 0.79; summed over that group's 2 donor atoms, 1.17"], "charges_e": ["Mo +0.45"], "dipole_D": 5.63, "symmetry_number": 1}, "CpH": {"spin": "singlet", "reacting_bonds": ["H–C 1.11 Å, order 0.92"], "dipole_D": 0.49, "symmetry_number": 2}}, "reaction_enthalpy_at_298_K_kJ_mol": {"ωB97M-V": 140.8, "PW6B95-D3(BJ)": 142.3, "PBE0-D3(BJ)": 134.4, "r²SCAN-D4": 116.2, "range": "26.1 kJ/mol, 20% of their mean size", "signs": "agree"}, "of_which_zero_point_kJ_mol": -6.1, "reaction_entropy_at_298_K_J_mol_K": 24.2, "ωB97M-V_reaction_free_energy_at_1_bar_kJ_mol": {"100 °C": 131.7, "200 °C": 129.1, "300 °C": 126.5, "400 °C": 123.8}, "paths": [{"whole_spin": "singlet", "tries": 300, "path": "The lowest found. A lower one may exist.", "stages": [{"saddle_between": "the reactants' complex and the products' complex, by descents on the potential, whose saddle is like this one", "imaginary_mode_cm-1": "1310i", "enthalpy_over_the_free_reactants_at_298_K_kJ_mol": {"ωB97M-V": 146.9, "PW6B95-D3(BJ)": 141.2, "PBE0-D3(BJ)": 128.1, "r²SCAN-D4": 107.2, "range": "39.7 kJ/mol, 30% of their mean size", "signs": "agree"}, "of_which_zero_point_kJ_mol": -9.5, "entropy_at_298_K_J_mol_K": -175.1, "parting": ["Mo–C 2.77 Å, order 0.24; summed over that group's 5 donor atoms, 0.53", "H–N 1.37 Å, order 0.30"], "forming": ["Mo–N 2.12 Å, order 0.61; summed over that group's 2 donor atoms, 1.09", "H–C 1.34 Å, order 0.56"], "charge_on_the_first_reactants_atoms_e": -0.18, "structure_Å": "Mo 0.00 0.00 0.00; C -0.44 1.62 1.60; H -1.36 2.20 1.61; H 0.47 2.23 1.61; C -0.44 0.36 2.23; H -1.38 -0.06 2.60; C 0.71 -0.45 2.15; H 0.65 -1.47 2.52; H 1.70 0.02 2.20; C 1.79 1.88 -1.18; H 1.04 2.67 -1.19; C 2.34 1.22 -2.36; H 2.33 1.69 -3.35; C 3.46 0.42 -1.87; H 4.14 -0.16 -2.50; C 3.48 0.47 -0.49; H 4.16 -0.07 0.17; C 2.42 1.35 -0.05; H 2.30 1.71 0.97; C -1.42 1.19 -0.76; O -2.26 1.81 -1.24; C -1.41 -1.26 0.25; O -2.26 -2.04 0.40; N 1.18 -1.48 -1.04; H 0.92 -2.45 -1.08; H 2.19 -1.33 -1.14; N 0.48 -0.64 -1.96; H -0.15 -1.18 -2.54; H 1.40 0.26 -2.42"}], "lowest_complexes_found": [{"what": "the products' complex", "enthalpy_over_the_free_reactants_at_298_K_kJ_mol": {"ωB97M-V": 104.5, "PW6B95-D3(BJ)": 99.7, "PBE0-D3(BJ)": 97.1, "r²SCAN-D4": 75.8, "range": "28.7 kJ/mol, 30% of their mean size", "signs": "agree"}, "entropy_at_298_K_J_mol_K": -169.7, "parting": ["Mo–C 2.54 Å, order 0.35; summed over that group's 5 donor atoms, 0.71", "H–N 2.29 Å, order 0.00"], "forming": ["Mo–N 2.12 Å, order 0.57; summed over that group's 2 donor atoms, 1.33", "H–C 1.11 Å, order 0.90"], "charge_on_the_first_reactants_atoms_e": 0.01}]}], "rates": {"°C": [100, 200, 300, 400], "log10_rate_constant_cm3_per_molecule_and_s": {"ωB97M-V": [-35.8, -31.4, -28.5, -26.4], "PW6B95-D3(BJ)": [-35.4, -31.0, -28.2, -26.1], "PBE0-D3(BJ)": [-33.5, -29.5, -26.9, -25.0], "r²SCAN-D4": [-30.6, -27.2, -25.0, -23.4], "range": [5.2, 4.2, 3.5, 3.0]}, "ωB97M-V_log10_chance_per_collision": [-26.4, -22.1, -19.2, -17.1], "ωB97M-V_limited_at_300_°C_by": "a saddle", "ωB97M-V_tunnelling_factor_at_the_highest_saddle": [2.0, 1.6, 1.4, 1.3]}, "run_times": ["search over shapes, conformers and spins, with the learned potential OrbMol-v2, 4 runs (6 to 23 atoms): 16 to 249 s each on 4 vCPUs (AMD EPYC, Intel Xeon).", "ωB97X-D3(BJ) relaxations and vibrations, and single points in four functionals, in PySCF (23 atoms): 2,942 s on 8 vCPUs (Intel Xeon).", "ωB97X-D3(BJ) relaxations and vibrations, and single points in four functionals, in PySCF, 2 runs (6 to 11 atoms): 35 to 154 s each on 4 vCPUs (AMD EPYC).", "ωB97X-D3(BJ) relaxations and vibrations, and single points in four functionals, in PySCF (18 atoms): 2,390 s on 16 vCPUs (AMD EPYC).", "search for a reaction's path, with the learned potential OrbMol-v2, 3 runs (29 atoms): 1,622 to 2,818 s each on 16 vCPUs (AMD EPYC, Intel Xeon).", "ωB97X-D3(BJ) saddle search and vibrations, and single points in four functionals, in PySCF (29 atoms): 4,618 s on 16 vCPUs (AMD EPYC).", "ωB97X-D3(BJ) relaxation of a complex, its vibrations, and single points in four functionals, in PySCF (29 atoms): 6,968 s on 16 vCPUs (Intel Xeon)."]}